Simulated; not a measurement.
{"reaction": "SiHI(CH3)2 + HI → SiHI2CH3 + CH4", "what": "Protolysis in the gas: the I of HI takes the place of CH3 on Si, and that leaves with its H.", "about": "One reaction of two uncharged molecules in the gas. The first is a precursor for atomic layer or chemical vapour deposition, a fragment of one or the product of its earlier exchanges, and the other a co-reactant, etchant, by-product or radical that it may meet. Such reactions run where doses overlap, and are only analogues of those on a surface. The reaction was listed by rule, so the same pair may react faster in another way, and its molecules may never have been made. Each is taken as a monomer, though some, such as BH3 and many of Al's, dimerise. Formulas show which atoms are joined, and no multiple bonds.", "method": {"program": "PySCF 2.15.1, in Gaussian basis sets with density fitting. Elements beyond Kr have scalar-relativistic core potentials, and lighter ones no relativity.", "search": "The learned potential OrbMol-v2 searched each molecule's shapes, conformers and spins. It sought the path from random guesses with the bonds half made, and by drawing the free molecules together, and followed each saddle down on both sides. Isomers of one complex are taken to interconvert freely.", "structures": "The lowest few forms of each molecule and the lowest path's saddles were relaxed in ωB97X-D3(BJ), in def2-TZVP with def2-SVP on C and H. So were that path's intermediates, and the reactants' complex and the deepest one where the potential binds them by over 34 kJ/mol, in one whole spin. That functional also gave the harmonic vibrations (by finite differences), the dipoles, the Mayer bond orders and the Hirshfeld charges, whose free atoms are spherical, spin-restricted Hartree–Fock ones.", "energies": "Single points on those structures in def2-TZVPD, with no counterpoise correction. ωB97M-V is the main method, and each molecule has the spin that is lowest in it. Open shells are unrestricted, and so is a singlet saddle, pair's complex or molecule with a partly filled d shell, where ωB97X-D3(BJ) finds that lower. Those states were tested for stability only in that functional, from which the others start. The d⁰ molecules of Cr, Ru and Os were tested too, unless a doubt says otherwise, but are taken as open shells only where all four functionals prefer that by 8 kJ/mol or more, since exact exchange favours it. Other singlet molecules are restricted and untested. r²SCAN has no exact exchange, and usually puts barriers too low. Spin–orbit coupling is left out, but for the levels of free O, OH and halogen atoms, which are from separate first-order PBE0 runs in our DFT code.", "CCSD(T)": "On restricted Hartree–Fock orbitals with a frozen core, in def2-TZVPP, plus MP2's change on going to def2-QZVPP. It isn't extrapolated to a complete basis. Transition metals' outer s and p shells, and the d shells of Ga to Br and In to I, are correlated in these valence bases with no counterpoise correction, which overbinds their saddles and complexes (by up to 26 kJ/mol, or 39%, in a few tests in MP2).", "thermal_terms": "Ideal gases at 1 bar, of rigid rotors with unscaled harmonic vibrations, each in one conformer. The entropy of modes under about 100 cm⁻¹ is damped by Grimme's formula. All the methods share these terms.", "rates": "Transition-state theory from the free reactants over each saddle, with Eckart's tunnelling. That is in series with their meeting, as hard spheres 5 Å across, and with the products' parting, by detailed balance with such a meeting (or for a single product, with its falling apart at kT/h). They're forward rates, in the limit of high pressure, with any complex in a steady state. An error of 10 kJ/mol changes one eightfold at 300 °C. The shared entropies' error can be tenfold too, and isn't in the spread."}, "known_errors": ["Against measurements on small molecules, ωB97M-V missed three of our five marks. Its reaction enthalpies are off by 7 kJ/mol on average (8%) in 27 cases with no transition metal, which passed, and by 20 (24%) in 14 with one, which missed. Its 16 rates of abstraction are off threefold on average, which passed. Its 12 other rates are off twentyfold, and their changes between like cases by 106%, which missed. The worst are its only two of transition metals: Ti(NMe2)4 with NH3 is ten million times too slow, for no known reason, and Fe(CO)4 with H2, which changes spin, 20,000 times too fast. Its 20 activation energies are off by 7 kJ/mol (42%), which missed. In that order CCSD(T), which lacks that Ti case, is off by 6%, 16%, elevenfold, eightfold and 21%. Four more cases have no calculated rate. Nearly all the rates are of silanes and germanes, and none is of Mo, W, Ru, Rh or Ir, nor of an exchange between centres, a silylation, an addition to an oxo or a transfer of O.", "In 47 random cases with a rate, most of them small, a separate search from other random starts gave one over ten times higher in 1 (2%), by 300,000 times, and over ten times lower in 2.", "DFT refines only the potential's lowest saddle for a stage, unless that fails. "], "molecules": {"SiHI(CH3)2": {"spin": "singlet", "reacting_bonds": ["Si–C 1.86 Å, order 1.14"], "charges_e": ["Si +0.33"], "dipole_D": 2.36, "symmetry_number": 1}, "HI": {"spin": "singlet", "reacting_bonds": ["H–I 1.61 Å, order 0.99"], "dipole_D": 0.51, "symmetry_number": 1}, "SiHI2CH3": {"spin": "singlet", "reacting_bonds": ["Si–I 2.42 Å, order 1.16"], "charges_e": ["Si +0.27"], "dipole_D": 1.86, "symmetry_number": 1}, "CH4": {"spin": "singlet", "reacting_bonds": ["H–C 1.10 Å, order 1.00"], "dipole_D": 0.0, "symmetry_number": 12}}, "reaction_enthalpy_at_298_K_kJ_mol": {"ωB97M-V": -73.6, "PW6B95-D3(BJ)": -81.9, "PBE0-D3(BJ)": -79.5, "r²SCAN-D4": -78.5, "CCSD(T)": -77.0, "range": "8.3 kJ/mol, 11% of their mean size", "signs": "agree"}, "of_which_zero_point_kJ_mol": 9.2, "reaction_entropy_at_298_K_J_mol_K": -7.3, "ωB97M-V_reaction_free_energy_at_1_bar_kJ_mol": {"100 °C": -70.6, "200 °C": -69.4, "300 °C": -67.9, "400 °C": -66.3}, "paths": [{"whole_spin": "singlet", "tries": 192, "path": "The lowest found. A lower one may exist.", "stages": [{"saddle_between": "the reactants' complex and the products' complex, by descents in DFT", "imaginary_mode_cm-1": "252i", "enthalpy_over_the_free_reactants_at_298_K_kJ_mol": {"ωB97M-V": 155.5, "PW6B95-D3(BJ)": 144.5, "PBE0-D3(BJ)": 134.0, "r²SCAN-D4": 137.4, "CCSD(T)": 161.3, "range": "27.3 kJ/mol, 19% of their mean size", "signs": "agree"}, "of_which_zero_point_kJ_mol": 8.5, "entropy_at_298_K_J_mol_K": -146.8, "parting": ["Si–C 2.13 Å, order 0.59", "H–I 2.17 Å, order 0.32"], "forming": ["Si–I 2.99 Å, order 0.46", "H–C 1.22 Å, order 0.53"], "other_bonds_between_the_two": ["Si–H 1.80 Å, order 0.20"], "charge_on_the_first_reactants_atoms_e": 0.29, "structure_Å": "C 0.00 0.00 0.00; H 0.07 0.35 1.05; H 0.77 -0.76 -0.17; H 0.11 0.88 -0.65; Si -1.44 -0.87 -1.31; H -1.56 -2.29 -1.03; C -2.71 0.36 -1.86; H -2.81 1.17 -1.12; H -3.68 -0.15 -1.91; H -2.45 0.78 -2.85; I 0.17 -0.93 -3.21; I -3.02 -0.94 1.22; H -1.10 -0.36 0.38"}]}], "rates": {"°C": [100, 200, 300, 400], "log10_rate_constant_cm3_per_molecule_and_s": {"ωB97M-V": [-35.9, -31.1, -28.0, -25.8], "PW6B95-D3(BJ)": [-34.3, -29.9, -27.0, -25.0], "PBE0-D3(BJ)": [-32.9, -28.8, -26.1, -24.2], "r²SCAN-D4": [-33.3, -29.1, -26.4, -24.4], "CCSD(T)": [-36.7, -31.8, -28.6, -26.3], "range": [3.8, 3.0, 2.5, 2.1]}, "ωB97M-V_log10_chance_per_collision": [-26.3, -21.6, -18.5, -16.4], "ωB97M-V_limited_at_300_°C_by": "a saddle", "ωB97M-V_tunnelling_factor_at_the_highest_saddle": [1.0, 1.0, 1.0, 1.0]}, "run_times": ["search over shapes, conformers and spins, with the learned potential OrbMol-v2, 4 runs (2 to 11 atoms): 7 to 16 s each on 4 vCPUs (AMD EPYC, Intel Xeon).", "ωB97X-D3(BJ) relaxations and vibrations, and single points in four functionals, in PySCF, 3 runs (2 to 11 atoms): 11 to 248 s each on 4 vCPUs (AMD EPYC).", "ωB97X-D3(BJ) relaxations and vibrations, and single points in four functionals, in PySCF (8 atoms): 223 s on 8 vCPUs (AMD EPYC).", "search for a reaction's path, with the learned potential OrbMol-v2, 2 runs (13 atoms): 248 to 421 s each on 16 vCPUs (AMD EPYC).", "ωB97X-D3(BJ) saddle search and vibrations, and single points in four functionals, in PySCF (13 atoms): 1,436 s on 8 vCPUs (AMD EPYC).", "CCSD(T) in a triple-zeta basis, and MP2 in that and a quadruple-zeta one, in PySCF (13 atoms): 1,994 s on 16 vCPUs (AMD EPYC).", "CCSD(T) in a triple-zeta basis, and MP2 in that and a quadruple-zeta one, in PySCF, 2 runs (8 to 11 atoms): 488 to 643 s each on 8 vCPUs (AMD EPYC, Intel Xeon).", "CCSD(T) in a triple-zeta basis, and MP2 in that and a quadruple-zeta one, in PySCF, 2 runs (2 to 5 atoms): 5 to 7 s each on 4 vCPUs (AMD EPYC)."]}